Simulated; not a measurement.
{"formula": "Cd3(PO4)2", "space_group": "P2_1/c", "property": "Bader charges", "method": {"name": "r²SCAN, with Bader's analysis of the density", "program": "our DFT code", "known_error": "In our tests on over 100 crystals, our DFT code's and VASP's mean charges of an element differed by 0.01 e in the median, and by about 0.3 e at most, in perchlorates, where our DFT code's match a calculation with all the electrons."}, "notes": ["A Bader charge is not an oxidation state: in a salt it's usually smaller, and in an alloy it also counts how the atoms share the space.", "Our own script averages the atoms' charges, and gives any maximum of the density on a bond between two like atoms of a non-metal or metalloid to those atoms.", "The remaining notes are on the crystal's structure and ground state.", "The gap in r²SCAN is typically 20 to 30% too narrow, by our tests."], "caution": "The crystal's structure or ground state is in some doubt; see the notes after the results.", "structure": {"cell": {"a": 5.252, "b": 9.715, "c": 8.609, "beta": 127.88}, "sites": [["Cd", "2a", 0, 0, 0], ["Cd", "4e", 0.1611, 0.1341, 0.6731], ["P", "4e", 0.3248, 0.6855, 0.3233], ["O", "4e", 0.0719, 0.5925, 0.149], ["O", "4e", 0.2137, 0.6632, 0.7824], ["O", "4e", 0.3656, 0.6333, 0.5074], ["O", "4e", 0.3514, 0.173, 0.1436]], "relaxed_in": "r²SCAN", "starting_structure": "a guess, made by putting other elements into another crystal's structure, and relaxing or resizing it with learned potentials"}, "values": {"mean_charges_e": {"Cd": 1.42, "P": 3.86, "O": -1.5}, "mean_basin_volumes_Å3": {"Cd": 15.3, "P": 2.8, "O": 15.0}}, "ground_state": {"method": "r²SCAN", "program": "our DFT code", "energy_above_hull_meV_per_atom": 0, "magnetic_order": "none"}, "notes_on_the_results": {"notes": ["The remaining notes are on the crystal's structure and ground state.", "The crystal's relaxation moved far from the starting structure."]}, "run_times": {"this_property": ["Our DFT code, r²SCAN single point with Bader charges (26 atoms, 120 k-points): 10 s on 16 vCPUs (AMD EPYC)."]}}